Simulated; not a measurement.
{"subject": "Diffusion of the Ni interstitial along the Σ9 (221)[1-10] symmetric tilt boundary of NiAl (CsCl type)", "series": ["Interstitials diffusing along the Σ9 (221)[1-10] symmetric tilt boundary of NiAl (CsCl type), in which the moving element changes", "Diffusion of the Ni interstitial along grain boundaries of NiAl (CsCl type), in which the boundary changes"], "method": "Plane-wave PAW r²SCAN, at a cutoff of 480 eV, with no spin–orbit coupling, zero-point energy, tunnelling or entropy. The periodic cell has 168 sites and one defect, 8.6 Å from its images. Its size is fixed, as are the atoms at its second boundary, 13.9 Å away. The perfect crystal's cell has 128 sites, and meshes that are about as dense. A learned potential proposed the defect's forms and the hops between them, some of several atoms at once, within about 4.5 Å of the boundary. An optimiser of ours then relaxed on r²SCAN's forces the forms that might be lowest, and the forms and saddles of the lowest routes, aiming at 0.03 eV/Å, on 5 k-points and with a Gaussian smearing of 0.25 eV. Those runs had no spin. Hops in which atoms pass from site to site in a ring round the cell, or that take an antisite about half its width from the rest of the defect, were left out. Each relaxed hop was traced from end to end, in steps that move no atom by more than about 1 Å, so a short one may have no points but its ends and its top. No frequencies were calculated. Each energy is a single point on 30 k-points, with a search for lower electronic states, extrapolated from a smearing of 0.15 eV. There the program solves a few k-points and interpolates to the rest, and the search's trials take a coarser mesh. The other methods are such single points on r²SCAN's deciding structures, on 30 k-points, scaled to their own volume of NiAl: PBEsol (360 eV, lengths × 0.9993) and RPBE (360 eV, lengths × 1.0186). Lengths, charges and moments are r²SCAN's. A route is a chain of hops that carries the defect on without end, at least partly along the named direction, and its migration barrier is its highest point over that defect's lowest form. Forms with Ni on the other element's site, beside an extra atom of that, were sought too, and a barrier counts from one if it's lowest. Hops to them weren't sought systematically, though any that turned up count, and that atom wasn't followed away. The clean boundary has the crystal's composition, and a strongly bound defect may mean that a real one doesn't. Each migration barrier counts from the lowest state in its own cell, so where the boundary binds the mover it can have a higher one than the crystal and still carry more.", "known_errors": "In random cases without a gap, a second search, twice as hard and on another potential, changed the easiest direction's value by 0.03 eV on average (2% of the mean value), and by over 0.1 eV in 4 of 32, and the other direction's by 0.02 eV on average (1% of the mean value), and by over 0.1 eV in 3 of 32. In tests, mostly of metals' grain boundaries, a new search in a cell of about twice the area changed the easiest direction's value by 0.15 eV on average (8% of the mean value), and by over 0.1 eV in 7 of 12, and the other direction's by 0.13 eV on average (6% of the mean value), and by over 0.1 eV in 3 of 11. One ordered boundary or interface at 0 K isn't a real one, which is more disordered and has many routes.", "lab_check": "Too few measurements could be compared to pass or fail our migration barriers in conducting compounds. The mean error of r²SCAN was 1.56 eV for 3 loosely measured activation energies of guests in films of TiN (205% of their size, with all of ours too high). Such measurements disagree widely, and a film may have open gaps between its grains.", "clean_boundary": {"method": "r²SCAN", "crystal": "CsCl type", "sigma": 9, "disorientation_deg": 38.94, "energy_J_m2": 1.198, "excess_volume_A": 0.5, "roomiest_hole_radius_A": 2.11, "roomiest_hole_radius_in_the_bulk_A": 1.6, "repeat_in_coincidence_cells": 1, "found_by": "A search of 5,180 trials on interatomic potentials, ranked by the learned PET-MAD, varied the grains' slide, the boundary's number of atoms and its repeat, at the crystal's composition. r²SCAN relaxed the lowest candidates, and this is the lowest of those that ended soundly, or the simplest that ties with it. Another form lies within 3% of its energy."}, "doubts": ["Some of these results are doubtful; see the notes after them."], "in_the_perfect_crystal": [{"defect": "the Ni interstitial", "searched": {"PET-MAD": {"starts": 82, "forms": 2, "paths": 184}, "r²SCAN": {"forms": 2, "paths": 2, "further_tops_looked_at": 9}}, "forms": [{"form": "A", "atoms_between_sites": ["Ni", "Ni"], "Ni_atom_farthest_off_a_site": {"neighbours_A": {"Ni": [2.08, 2.38, 2.39], "Al": [2.13, 2.13, 2.6, 2.6, 2.61, 2.61]}, "next_atom_beyond_those_A": 2.91, "Voronoi_volume_A3": 10.3, "from_the_nearest_Ni_site_A": 1.04, "Bader_charge_e": -1.79}, "host_atoms_well_off_their_sites": 2, "over_the_lowest_form_eV": {"r²SCAN": 0.0}}, {"form": "B", "atoms_between_sites": ["Al", "Ni"], "Ni_atom_farthest_off_a_site": {"neighbours_A": {"Al": [2.05, 2.27, 2.27], "Ni": [2.14, 2.15]}, "next_atom_beyond_those_A": 2.66, "Voronoi_volume_A3": 10.3, "from_the_nearest_Ni_site_A": 1.6}, "host_atoms_well_off_their_sites": 1, "over_the_lowest_form_eV": {"r²SCAN": 0.22}}], "main_hops": [{"hop": 1, "between_forms": ["A", "B"], "atoms_that_move_A": [["Ni", 0.89]], "Ni_at_the_top": {"neighbours_A": {"Al": [2.05, 2.27, 2.27], "Ni": [2.14, 2.15]}, "next_atom_beyond_those_A": 2.66, "Voronoi_volume_A3": 10.3}, "top": "Its higher end, as no barrier was found between the two.", "top_over_its_two_ends_eV": {"r²SCAN": [0.22, 0.0]}, "top_over_the_lowest_form_eV": {"r²SCAN": 0.22}}], "lowest_route_in_any_direction": {"hops_in_a_repeat": 4, "repeat_A": 5.73, "highest_hop": 1, "migration_barrier_eV": {"r²SCAN": 0.22, "PBEsol": 0.2, "RPBE": 0.18}}}], "at_the_boundary": [{"defect": "the Ni interstitial", "searched": {"PET-MAD": {"starts": 261, "forms": 23, "paths": 373}, "r²SCAN": {"forms": 9, "paths": 7, "further_tops_looked_at": 2}}, "forms": [{"form": "A", "atoms_between_sites": ["Ni"], "Ni_atom_farthest_off_a_site": {"height_A": 0.99, "neighbours_A": {"Al": [2.3, 2.31, 2.33, 2.39, 2.39, 2.59], "Ni": [2.62, 2.66, 2.66, 2.68, 2.68]}, "next_atom_beyond_those_A": 3.36, "Voronoi_volume_A3": 11.2, "from_the_nearest_Ni_site_A": 2.59, "Bader_charge_e": -1.85}, "host_atoms_well_off_their_sites": 1, "over_the_lowest_form_eV": {"r²SCAN": 0.0}}, {"form": "B", "atoms_between_sites": ["Ni"], "Ni_atom_farthest_off_a_site": {"height_A": 1.13, "neighbours_A": {"Al": [2.19, 2.25, 2.35, 2.35, 2.4, 2.57], "Ni": [2.47, 2.58, 2.59]}, "next_atom_beyond_those_A": 2.89, "Voronoi_volume_A3": 10.8, "from_the_nearest_Ni_site_A": 2.41}, "host_atoms_well_off_their_sites": 1, "over_the_lowest_form_eV": {"r²SCAN": 0.65}}, {"form": "C", "antisites": ["Ni on Al"], "atoms_between_sites": ["Al"], "Ni_atom_farthest_off_a_site": {"height_A": 0.65, "neighbours_A": {"Al": [2.22, 2.47, 2.47, 2.68, 2.68], "Ni": [2.33, 2.44, 2.52, 2.61, 2.76, 2.76]}, "next_atom_beyond_those_A": 3.5, "Voronoi_volume_A3": 11.9, "from_the_nearest_Ni_site_A": 2.12}, "host_atoms_well_off_their_sites": 2, "over_the_lowest_form_eV": {"r²SCAN": 1.43}}, {"form": "D", "antisites": ["Ni on Al"], "atoms_between_sites": ["Al"], "Ni_atom_farthest_off_a_site": {"height_A": 0.14, "neighbours_A": {"Al": [2.42, 2.42, 2.43, 2.69, 2.71, 2.73], "Ni": [2.43, 2.45, 2.46, 2.49, 2.58, 2.64]}, "next_atom_beyond_those_A": 3.79, "Voronoi_volume_A3": 11.6, "from_the_nearest_Ni_site_A": 2.36}, "host_atoms_well_off_their_sites": 2, "over_the_lowest_form_eV": {"r²SCAN": 1.51}}, {"form": "E", "atoms_between_sites": ["Al", "Ni"], "Ni_atom_farthest_off_a_site": {"height_A": 0.17, "neighbours_A": {"Al": [2.2, 2.22, 2.44, 2.44], "Ni": [2.34, 2.48, 2.48, 2.55, 2.55, 2.6]}, "next_atom_beyond_those_A": 3.48, "Voronoi_volume_A3": 11.0, "from_the_nearest_Ni_site_A": 2.22}, "host_atoms_well_off_their_sites": 2, "over_the_lowest_form_eV": {"r²SCAN": 1.69}}, {"form": "F", "antisites": ["Ni on Al"], "atoms_between_sites": ["Al"], "Ni_atom_farthest_off_a_site": {"height_A": 3.38, "neighbours_A": {"Al": [2.22, 2.5, 2.68, 2.68], "Ni": [2.38, 2.4, 2.41, 2.55, 2.59, 2.59, 2.97, 2.98, 2.99]}, "next_atom_beyond_those_A": 3.33, "Voronoi_volume_A3": 11.6, "from_the_nearest_Ni_site_A": 2.12}, "host_atoms_well_off_their_sites": 2, "over_the_lowest_form_eV": {"r²SCAN": 1.81}}, {"form": "G", "atoms_between_sites": ["Al", "Ni", "Ni"], "Ni_atom_farthest_off_a_site": {"height_A": 0.6, "neighbours_A": {"Al": [2.17, 2.26, 2.49, 2.65, 2.7, 2.72], "Ni": [2.19, 2.44, 2.52, 2.63, 2.76]}, "next_atom_beyond_those_A": 3.19, "Voronoi_volume_A3": 11.0, "from_the_nearest_Ni_site_A": 1.42, "Bader_charge_e": -1.63}, "host_atoms_well_off_their_sites": 2, "over_the_lowest_form_eV": {"r²SCAN": 2.8}}], "main_hops": [{"hop": 1, "between_forms": ["B", "C"], "atoms_that_move_A": [["Ni", 2.08], ["Al", 1.77]], "Ni_at_the_top": {"height_A": 0.85, "neighbours_A": {"Al": [2.21, 2.26, 2.35], "Ni": [2.28, 2.42, 2.53, 2.53, 2.73]}, "next_atom_beyond_those_A": 2.84, "Voronoi_volume_A3": 11.9}, "top_over_its_two_ends_eV": {"r²SCAN": [0.98, 0.2]}, "top_over_the_lowest_form_eV": {"r²SCAN": 1.64}}, {"hop": 2, "between_forms": ["E", "A"], "atoms_that_move_A": [["Ni", 1.99], ["Al", 1.6]], "Ni_at_the_top": {"height_A": 0.23, "neighbours_A": {"Al": [2.21, 2.22, 2.41, 2.41], "Ni": [2.33, 2.58, 2.58, 2.59, 2.59]}, "next_atom_beyond_those_A": 2.88, "Voronoi_volume_A3": 11.6}, "top_over_its_two_ends_eV": {"r²SCAN": [0.04, 1.73]}, "top_over_the_lowest_form_eV": {"r²SCAN": 1.73}}, {"hop": 3, "between_forms": ["D", "E"], "atoms_that_move_A": [["Al", 1.8], ["Al", 1.79]], "Al_at_the_top": {"height_A": 0.95, "neighbours_A": {"Ni": [2.21, 2.34, 2.36, 2.41], "Al": [2.5, 2.51, 2.58, 2.76]}, "next_atom_beyond_those_A": 2.9, "Voronoi_volume_A3": 12.1, "Bader_charge_e": 1.59}, "top_over_its_two_ends_eV": {"r²SCAN": [0.71, 0.53]}, "top_over_the_lowest_form_eV": {"r²SCAN": 2.23}}, {"hop": 4, "between_forms": ["A", "B"], "atoms_that_move_A": [["Ni", 3.5]], "Ni_at_the_top": {"height_A": 0.47, "neighbours_A": {"Al": [2.13, 2.15, 2.2], "Ni": [2.35, 2.4]}, "next_atom_beyond_those_A": 2.65, "Voronoi_volume_A3": 12.7}, "top_over_its_two_ends_eV": {"r²SCAN": [2.62, 1.97]}, "top_over_the_lowest_form_eV": {"r²SCAN": 2.62}}, {"hop": 5, "between_forms": ["D", "C"], "atoms_that_move_A": [["Ni", 2.79], ["Al", 2.33], ["Al", 1.96], ["Al", 1.94]], "Ni_at_the_top": {"height_A": 0.46, "neighbours_A": {"Al": [2.2, 2.31, 2.4, 2.69], "Ni": [2.23, 2.44, 2.56, 2.68, 2.72]}, "next_atom_beyond_those_A": 2.87, "Voronoi_volume_A3": 11.5}, "top_over_its_two_ends_eV": {"r²SCAN": [1.39, 1.47]}, "top_over_the_lowest_form_eV": {"r²SCAN": 2.91}}], "lowest_route_along_[1-10]": {"hops_in_a_repeat": 2, "repeat_A": {"[1-10]": 4.05, "[11-4]": 0.0}, "highest_hop": 1, "migration_barrier_eV": {"r²SCAN": 1.64, "PBEsol": 1.58, "RPBE": 1.47}}, "lowest_route_along_[11-4]": {"hops_in_a_repeat": 5, "repeat_A": {"[1-10]": 6.08, "[11-4]": 6.07}, "highest_hop": 5, "migration_barrier_eV": {"r²SCAN": 2.91, "PBEsol": 2.73, "RPBE": 2.61}}}], "result": {"in the perfect crystal": {"migration_barrier_eV": {"r²SCAN": 0.22, "PBEsol": 0.2, "RPBE": 0.18}}, "along [1-10]": {"migration_barrier_eV": {"r²SCAN": 1.64, "PBEsol": 1.58, "RPBE": 1.47}}, "along [11-4]": {"migration_barrier_eV": {"r²SCAN": 2.91, "PBEsol": 2.73, "RPBE": 2.61}}, "segregation_energy_eV_negative_if_bound": {"r²SCAN": -4.02, "PBEsol": -3.89, "RPBE": -3.63}, "easiest_top_over_the_lowest_state_in_the_perfect_crystal_eV": {"r²SCAN": -2.39, "PBEsol": -2.31, "RPBE": -2.16}, "easiest_direction_less_the_perfect_crystal_eV": {"r²SCAN": 1.41, "PBEsol": 1.39, "RPBE": 1.29}, "agreement": "The methods agree on the sign. In r²SCAN, PBEsol and RPBE the migration barrier is higher along the boundary. They span 0.12 eV, or 9% of the largest.", "with_the_segregation_energy_counted": {"about": "That difference plus the segregation energy is the change in the activation energy of the flux that this defect carries, while it's dilute and in equilibrium with the perfect crystal. A strongly bound one soon fills its sites, and then gains less. Another defect may carry more.", "easiest_direction_less_the_perfect_crystal_eV": {"r²SCAN": -2.61, "PBEsol": -2.5, "RPBE": -2.34}, "agreement": "The methods agree on the sign. In r²SCAN, PBEsol and RPBE that flux has a lower activation energy along the boundary. They span 0.27 eV, or 10% of the largest."}, "log10_rates": {"about": "The common logarithm of (kT/h) exp(−E/kT), per second, with that migration barrier as E. The prefactor is assumed, and entropies and correlation are left out, so it may be off by a few powers of ten. It's for a defect that is already there.", "at_100_C": {"easiest direction": {"r²SCAN": -9.3, "PBEsol": -8.4, "RPBE": -7.0, "spread": 2.3}, "perfect crystal": {"r²SCAN": 9.9, "PBEsol": 10.2, "RPBE": 10.5, "spread": 0.6}}, "at_400_C": {"easiest direction": {"r²SCAN": 0.9, "PBEsol": 1.3, "RPBE": 2.1, "spread": 1.2}, "perfect crystal": {"r²SCAN": 11.5, "PBEsol": 11.6, "RPBE": 11.8, "spread": 0.3}}}}, "structures": {"of": "the Ni interstitial, at the boundary, relaxed in r²SCAN", "cell_A": [[6.075, 6.075, 0.0], [-6.075, 6.075, 0.0], [0.0, 0.0, 27.7289]], "boundary_at_z_A": 13.86, "symbols": "Al Al Al Al Al Al Al Al Al Ni Ni Ni Ni Ni Ni Ni Ni Ni Ni Ni Ni Al Al Al Al Al Al Al Al Al Al Al Al Al Al Al Al Al Al Al Al Al Al Al Al Al Al Al Al Al Al Al Al Al Al Al Al Al Al Al Al Al Al Al Al Al Al Al Al Al Al Al Al Al Al Al Al Al Al Al Al Al Al Al Al Al Al Al Al Al Al Al Al Al Al Al Ni Ni Ni Ni Ni Ni Ni Ni Ni Ni Ni Ni Ni Ni Ni Ni Ni Ni Ni Ni Ni Ni Ni Ni Ni Ni Ni Ni Ni Ni Ni Ni Ni Ni Ni Ni Ni Ni Ni Ni Ni Ni Ni Ni Ni Ni Ni Ni Ni Ni Ni Ni Ni Ni Ni Ni Ni Ni Ni Ni Ni Ni Ni Ni Ni Ni Ni Ni Ni Ni Ni Ni Ni", "lowest_form_A": [[2.02, 10.37, 0.31], [-0.0, 8.34, 27.45], [2.02, 6.4, 27.49], [4.05, 4.29, 0.31], [2.02, 2.27, 27.45], [4.05, 0.33, 27.49], [6.08, 10.37, 0.31], [4.05, 8.34, 27.45], [6.08, 6.4, 27.49], [2.02, 8.18, 1.28], [-0.0, 6.52, 1.34], [-0.0, 10.44, 26.16], [2.02, 12.04, 26.34], [4.05, 2.11, 1.28], [2.02, 0.44, 1.34], [2.02, 4.37, 26.16], [4.05, 5.97, 26.34], [6.08, 8.18, 1.28], [4.05, 6.52, 1.34], [4.05, 10.44, 26.16], [6.08, 12.04, 26.34], [0.0, 11.65, 2.28], [0.0, 8.81, 2.74], [0.0, 6.26, 3.99], [2.02, 9.59, 5.03], [2.03, 6.88, 5.94], [-0.0, 10.26, 6.9], [-0.0, 7.57, 7.82], [2.02, 10.94, 8.77], [2.02, 8.2, 9.76], [-0.0, 11.67, 10.91], [-0.0, 8.87, 11.61], [1.98, 9.94, 13.55], [-0.0, 11.98, 13.71], [-0.0, 7.9, 14.18], [2.01, 6.58, 16.16], [2.04, 9.42, 16.6], [2.03, 11.96, 17.91], [-0.0, 8.59, 18.95], [-0.0, 11.32, 19.85], [2.03, 7.95, 20.8], [2.02, 10.65, 21.72], [-0.0, 7.28, 22.68], [-0.0, 10.02, 23.66], [2.02, 6.56, 24.75], [2.02, 9.33, 25.52], [2.03, 5.58, 2.28], [2.02, 2.74, 2.74], [2.02, 0.18, 4.0], [4.05, 3.52, 5.03], [4.05, 0.8, 5.94], [2.02, 4.19, 6.89], [2.02, 1.5, 7.82], [4.05, 4.87, 8.77], [4.05, 2.13, 9.76], [2.02, 5.6, 10.87], [2.03, 2.82, 11.6], [4.09, 3.87, 13.55], [2.02, 5.78, 13.63], [2.25, 1.79, 14.14], [4.07, 0.5, 16.16], [4.03, 3.34, 16.6], [4.04, 5.88, 17.91], [2.02, 2.55, 18.9], [2.03, 5.27, 19.84], [4.04, 1.88, 20.8], [4.05, 4.57, 21.72], [2.02, 1.21, 22.67], [2.02, 3.94, 23.65], [4.05, 0.49, 24.75], [4.05, 3.26, 25.52], [4.05, 11.65, 2.28], [4.05, 8.81, 2.74], [4.05, 6.26, 4.0], [6.07, 9.59, 5.02], [6.07, 6.88, 5.94], [4.05, 10.26, 6.89], [4.05, 7.57, 7.83], [6.07, 10.94, 8.74], [6.07, 8.2, 9.76], [4.05, 11.68, 10.87], [4.04, 8.9, 11.6], [6.07, 10.03, 13.42], [4.05, 11.85, 13.63], [3.82, 7.87, 14.14], [6.07, 6.39, 16.26], [6.07, 9.45, 16.83], [6.07, 11.99, 17.9], [4.06, 8.62, 18.9], [4.04, 11.34, 19.84], [6.07, 7.96, 20.81], [6.07, 10.65, 21.73], [4.05, 7.28, 22.67], [4.05, 10.01, 23.65], [6.08, 6.56, 24.75], [6.08, 9.33, 25.52], [2.02, 10.28, 2.73], [2.03, 7.66, 3.65], [-0.0, 10.88, 4.53], [-0.0, 8.24, 5.42], [2.02, 11.62, 6.4], [2.03, 8.91, 7.39], [2.03, 6.22, 8.34], [-0.0, 9.62, 9.28], [-0.0, 6.84, 10.12], [2.02, 10.2, 11.06], [2.03, 7.82, 12.32], [-0.0, 6.24, 12.44], [-0.0, 10.09, 15.16], [2.08, 11.69, 15.22], [0.0, 7.97, 16.62], [0.0, 10.49, 17.58], [2.04, 7.34, 18.41], [2.03, 9.96, 19.32], [-0.0, 6.59, 20.31], [-0.0, 9.3, 21.29], [-0.0, 12.0, 22.25], [2.02, 8.6, 23.18], [2.02, 11.36, 24.04], [-0.0, 8.03, 24.97], [4.05, 4.2, 2.73], [4.05, 1.59, 3.65], [2.02, 4.81, 4.52], [2.02, 2.16, 5.43], [4.05, 5.54, 6.4], [4.05, 2.83, 7.39], [4.04, 0.14, 8.34], [2.03, 3.56, 9.27], [2.02, 0.77, 10.14], [4.06, 4.13, 11.06], [4.04, 1.75, 12.32], [2.03, 0.11, 12.45], [1.95, 3.96, 15.14], [3.99, 5.61, 15.22], [1.99, 1.85, 16.59], [2.04, 4.51, 17.55], [4.04, 1.27, 18.41], [4.04, 3.89, 19.32], [2.02, 0.53, 20.3], [2.03, 3.24, 21.27], [2.03, 5.93, 22.24], [4.05, 2.52, 23.18], [4.05, 5.29, 24.04], [2.02, 1.96, 24.97], [6.07, 10.28, 2.73], [6.07, 7.66, 3.65], [4.05, 10.88, 4.52], [4.05, 8.24, 5.43], [6.07, 11.62, 6.38], [6.07, 8.9, 7.38], [6.07, 6.21, 8.35], [4.05, 9.63, 9.27], [4.05, 6.85, 10.14], [6.08, 10.22, 11.03], [6.08, 7.82, 12.26], [4.05, 6.19, 12.45], [4.12, 10.04, 15.14], [6.07, 11.75, 15.19], [4.08, 7.93, 16.59], [4.03, 10.58, 17.55], [6.07, 7.3, 18.46], [6.08, 10.0, 19.34], [4.05, 6.6, 20.3], [4.05, 9.31, 21.27], [4.04, 12.01, 22.24], [6.07, 8.6, 23.19], [6.07, 11.36, 24.04], [4.05, 8.03, 24.97], [0.0, 2.15, 14.85]], "top_of_the_easiest_route_A": [[2.02, 10.37, 0.31], [0.0, 8.34, 27.45], [2.02, 6.4, 27.49], [4.05, 4.29, 0.31], [2.02, 2.27, 27.45], [4.05, 0.33, 27.49], [6.08, 10.37, 0.31], [4.05, 8.34, 27.45], [6.08, 6.4, 27.49], [2.02, 8.18, 1.28], [0.0, 6.52, 1.34], [0.0, 10.44, 26.16], [2.02, 12.04, 26.34], [4.05, 2.11, 1.28], [2.02, 0.44, 1.34], [2.02, 4.37, 26.16], [4.05, 5.97, 26.34], [6.08, 8.18, 1.28], [4.05, 6.52, 1.34], [4.05, 10.44, 26.16], [6.08, 12.04, 26.34], [0.0, 11.64, 2.27], [0.0, 8.81, 2.74], [-0.0, 6.26, 3.98], [2.03, 9.58, 5.03], [2.03, 6.87, 5.94], [0.0, 10.25, 6.89], [0.0, 7.56, 7.8], [2.03, 10.93, 8.77], [2.03, 8.18, 9.77], [0.01, 11.67, 10.9], [0.0, 8.84, 11.6], [1.94, 9.94, 13.56], [-0.0, 11.93, 13.67], [-0.02, 7.86, 14.18], [1.99, 6.56, 16.18], [1.99, 9.4, 16.66], [2.01, 11.97, 17.88], [-0.01, 8.61, 18.93], [-0.01, 11.34, 19.85], [2.02, 7.97, 20.8], [2.02, 10.66, 21.72], [-0.0, 7.3, 22.68], [-0.0, 10.02, 23.66], [2.02, 6.57, 24.76], [2.02, 9.34, 25.52], [2.03, 5.58, 2.27], [2.02, 2.73, 2.73], [2.02, 0.17, 3.99], [4.05, 3.51, 5.02], [4.05, 0.79, 5.92], [2.02, 4.18, 6.88], [2.02, 1.48, 7.81], [4.05, 4.85, 8.77], [4.06, 2.12, 9.75], [2.01, 5.54, 10.92], [2.07, 2.77, 11.55], [4.06, 3.87, 13.55], [2.03, 5.83, 13.68], [2.25, 1.81, 14.1], [4.05, 0.47, 16.12], [4.03, 3.34, 16.61], [4.05, 5.92, 17.9], [2.02, 2.56, 18.91], [2.03, 5.29, 19.86], [4.04, 1.89, 20.79], [4.05, 4.58, 21.72], [2.02, 1.22, 22.67], [2.02, 3.95, 23.66], [4.05, 0.5, 24.76], [4.05, 3.27, 25.52], [4.05, 11.65, 2.27], [4.05, 8.8, 2.74], [4.05, 6.25, 4.0], [6.07, 9.58, 5.01], [6.07, 6.86, 5.94], [4.05, 10.25, 6.88], [4.05, 7.55, 7.83], [6.07, 10.93, 8.68], [6.06, 8.18, 9.75], [4.02, 11.68, 10.83], [4.09, 8.89, 11.65], [5.91, 8.93, 14.61], [4.16, 11.69, 13.56], [3.63, 7.85, 14.19], [6.08, 6.51, 16.2], [6.1, 9.44, 17.07], [6.06, 12.0, 17.93], [4.05, 8.64, 18.92], [4.03, 11.37, 19.86], [6.07, 7.97, 20.81], [6.07, 10.66, 21.76], [4.05, 7.29, 22.68], [4.05, 10.03, 23.66], [6.07, 6.57, 24.76], [6.07, 9.34, 25.53], [2.03, 10.27, 2.73], [2.03, 7.66, 3.65], [0.0, 10.87, 4.52], [-0.0, 8.23, 5.42], [2.03, 11.61, 6.39], [2.04, 8.89, 7.4], [2.03, 6.19, 8.35], [0.01, 9.61, 9.28], [0.0, 6.81, 10.07], [2.03, 10.18, 11.07], [2.05, 7.83, 12.3], [0.02, 6.28, 12.38], [-0.01, 10.08, 15.16], [2.02, 11.75, 15.17], [-0.03, 7.94, 16.61], [-0.03, 10.54, 17.56], [2.02, 7.35, 18.42], [2.01, 9.99, 19.32], [-0.01, 6.61, 20.34], [-0.01, 9.31, 21.28], [-0.01, 12.02, 22.25], [2.03, 8.61, 23.18], [2.02, 11.38, 24.03], [-0.0, 8.04, 24.97], [4.05, 4.2, 2.73], [4.04, 1.58, 3.64], [2.02, 4.8, 4.51], [2.02, 2.15, 5.41], [4.05, 5.53, 6.4], [4.05, 2.82, 7.37], [4.04, 0.14, 8.32], [2.03, 3.53, 9.24], [2.01, 0.76, 10.13], [4.09, 4.12, 11.06], [4.07, 1.71, 12.34], [2.07, 0.08, 12.46], [0.77, 4.07, 13.01], [4.03, 5.64, 15.23], [1.97, 1.87, 16.56], [2.07, 4.54, 17.59], [4.04, 1.26, 18.4], [4.04, 3.91, 19.32], [2.01, 0.54, 20.29], [2.02, 3.25, 21.28], [2.03, 5.95, 22.26], [4.04, 2.54, 23.18], [4.05, 5.3, 24.04], [2.02, 1.96, 24.97], [6.07, 10.28, 2.72], [6.07, 7.64, 3.64], [4.05, 10.87, 4.51], [4.05, 8.22, 5.43], [6.07, 11.61, 6.35], [6.07, 8.88, 7.36], [6.07, 6.19, 8.35], [4.04, 9.59, 9.26], [4.04, 6.82, 10.15], [5.97, 10.24, 10.9], [6.11, 7.82, 12.32], [4.07, 6.21, 12.46], [3.91, 10.06, 15.22], [6.06, 11.6, 15.19], [4.14, 7.97, 16.57], [4.02, 10.61, 17.59], [6.07, 7.31, 18.45], [6.07, 10.03, 19.42], [4.05, 6.62, 20.3], [4.05, 9.33, 21.29], [4.04, 12.02, 22.25], [6.07, 8.6, 23.2], [6.07, 11.38, 24.05], [4.05, 8.04, 24.97], [2.02, 3.97, 15.21]]}, "notes_on_the_results": {"doubts": ["For the Ni interstitial, at the boundary: its route along [1-10] passes a form with an atom on another element's site, and such routes weren't sought systematically.", "For the Ni interstitial, at the boundary: its route along [11-4] passes a form with an atom on another element's site, and such routes weren't sought systematically.", "For the Ni interstitial, at the boundary: its highest hop along [11-4] moves 4 atoms at once, by 9.0 Å in all, in a cell only 8.6 Å wide, so its barrier may depend on that width."]}, "run_times": ["search for forms and paths on the learned potential PET-MAD (169 atoms): 6,973 s on 16 vCPUs (AMD EPYC).", "r²SCAN relaxations of forms, paths and saddles in the DFT code, 22 runs (129 to 169 atoms): 134 to 2,694 s each on 8 vCPUs (AMD EPYC, AMD EPYC 9755, Intel Xeon).", "search for forms and paths on the learned potential PET-MAD, 12 runs (129 to 169 atoms): 3 to 4,826 s each on 8 vCPUs (AMD EPYC).", "r²SCAN single point, with a search for lower electronic states, in the DFT code, 12 runs (169 atoms): 592 to 2,250 s each on 16 vCPUs (AMD EPYC, Intel Xeon).", "PBEsol stresses of the perfect crystal, for its lattice, in the DFT code (2 atoms): 5 s on 16 vCPUs (AMD EPYC).", "PBEsol single point, with a search for lower electronic states, in the DFT code, 3 runs (169 atoms): 301 to 448 s each on 16 vCPUs (AMD EPYC, Intel Xeon).", "RPBE stresses of the perfect crystal, for its lattice, in the DFT code (2 atoms): 7 s on 16 vCPUs (AMD EPYC).", "RPBE single point, with a search for lower electronic states, in the DFT code, 3 runs (169 atoms): 329 to 1,048 s each on 16 vCPUs (AMD EPYC, Intel Xeon).", "r²SCAN single point, with a search for lower electronic states, in the DFT code, 4 runs (128 to 168 atoms): 30 to 41 s each on one H200.", "PBEsol single point, with a search for lower electronic states, in the DFT code, 4 runs (128 to 168 atoms): 16 to 24 s each on one H200.", "RPBE single point, with a search for lower electronic states, in the DFT code, 3 runs (129 to 168 atoms): 17 to 26 s each on one H200.", "r²SCAN single point, with a search for lower electronic states, in the DFT code (129 atoms): 33 s on one H100.", "RPBE single point, with a search for lower electronic states, in the DFT code (128 atoms): 18 s on one H100."]}